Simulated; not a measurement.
{"subject": "Diffusion of Cl along the coincidence interface of Rh(111) with β-Si3N4(0001)", "series": ["Solutes and the host's own atoms diffusing along the coincidence interface of Rh(111) with β-Si3N4(0001), in which the moving element changes", "Diffusion of Cl along interfaces of Rh (fcc), in which the liner or cap changes"], "method": "Plane-wave PAW r²SCAN, at a cutoff of 510 eV, with no spin–orbit coupling, zero-point energy, tunnelling or entropy. The periodic cell has 293 sites and one defect, 13.4 Å from its images. Its size is fixed, as are the atoms at its second interface, 10.7 Å away through the Rh and 12.0 Å on the other side. The perfect crystal's cell has 108 sites, and meshes that are about as dense. A learned potential proposed the defect's forms and the hops between them, some of several atoms at once, from 4.4 Å into the Rh, where heights are negative, to 1.0 Å beyond the interface. The guest wasn't tried on the sites of the Si3N4 or inside that, where it may lie lower. An optimiser of ours then relaxed on r²SCAN's forces the forms that might be lowest, and the forms and saddles of the lowest routes, aiming at 0.03 eV/Å, on 2 k-points and with a Gaussian smearing of 0.25 eV. Those runs had no spin. It passed by those of the host's hops that the potential, corrected by the case's DFT results, put about 0.3 eV or more under their route's top. Hops in which atoms pass from site to site in a ring round the cell were left out. Each relaxed hop was traced from end to end, in steps that move no atom by more than about 1 Å, so a short one may have no points but its ends and its top. No frequencies were calculated. Each energy is a single point on 19 k-points, with a search for lower electronic states, extrapolated from a smearing of 0.15 eV. There the program solves a few k-points and interpolates to the rest, and the search's trials take a coarser mesh. The other methods are such single points on r²SCAN's deciding structures, on 19 k-points, scaled to their own volume of Rh: PBEsol (480 eV, lengths × 0.9943) and RPBE (480 eV, lengths × 1.0142). Lengths, charges and moments are r²SCAN's. A route is a chain of hops that carries Cl on without end, at least partly along the named direction, and its migration barrier is its highest point over that defect's lowest form. A guest and its vacancy or extra atom travel together, within about half the cell's width, so routes on which they part are left out. Each activation energy counts from the lowest state in its own cell, so where the interface binds the mover it can have a higher one than the crystal and still carry more. An activation energy adds the cost of forming that defect from the lowest state of Cl in the same cell, with the host's atoms taken from or given to the perfect crystal.", "known_errors": "In random cases without a gap, a second search, twice as hard and on another potential, changed the easiest direction's value by 0.03 eV on average (2% of the mean value), and by over 0.1 eV in 4 of 32, and the other direction's by 0.02 eV on average (1% of the mean value), and by over 0.1 eV in 3 of 32. In tests, mostly of metals' grain boundaries, a new search in a cell of about twice the area changed the easiest direction's value by 0.15 eV on average (8% of the mean value), and by over 0.1 eV in 7 of 12, and the other direction's by 0.13 eV on average (6% of the mean value), and by over 0.1 eV in 3 of 11. One ordered boundary or interface at 0 K isn't a real one, which is more disordered and has many routes.", "lab_check": "This sort missed its lab check, of activation energies along wires' interfaces. Differences between liners or caps were off by 0.39 eV, or 128% of their measured size. Real liners and caps are often amorphous, and ours are crystals.", "clean_interface": {"method": "r²SCAN", "surface_cells_of_wire_and_partner": [25, 3], "angle_between_their_shortest_lattice_vectors_deg": 30.0, "wire_strain_percent": 0, "partner_principal_strains_percent": [2.0, 2.0], "wire_thickness_A": 10.7, "partner_thickness_A": 12.0, "wire_atoms_in_a_full_layer": 25, "wire_atoms_added_at_the_interface": 0, "wires_outer_layers": [{"atoms": 25, "spacing_from_the_partners_first_layer_A": 1.95}], "pairs_across_the_interface": {"Rh-N": {"shortest_A": 2.08, "within_2.56_A": {"pairs_per_nm2": 11.5, "mean_A": 2.2}}, "Rh-Si": {"shortest_A": 2.26, "within_3.04_A": {"pairs_per_nm2": 19.2, "mean_A": 2.67}}}, "work_of_separation_J_m2": 2.5, "work_of_parting_one_layer_within_the_wire_J_m2": 3.88, "found_by": "learned potentials' searches over translations and the number of the wire's atoms, with the lowest forms relaxed in r²SCAN. The orientation and termination were chosen, and the interface was kept sharp."}, "in_the_perfect_crystal": [{"defect": "Cl on a site", "searched": {"PET-MAD": {"starts": 5, "forms": 1}, "r²SCAN": {"forms": 1}}, "forms": [{"form": "A", "Cl": {"neighbours_A": {"Rh": [2.41, 2.41, 2.41, 2.41]}, "next_atom_beyond_those_A": 2.79, "Voronoi_volume_A3": 14.2, "from_the_nearest_Rh_site_A": 0.52, "Bader_charge_e": -0.4}, "over_the_lowest_form_eV": {"r²SCAN": 0.0}}], "lowest_form_over_the_lowest_state_of_Cl_here_eV": {"r²SCAN": 0.0, "PBEsol": 0.0, "RPBE": 0.0}}, {"defect": "Cl in place of Rh, with one Rh vacancy", "searched": {"PET-MAD": {"starts": 20, "forms": 5, "paths": 13}, "r²SCAN": {"forms": 2, "paths": 1, "further_tops_looked_at": 1}}, "forms": [{"form": "A", "Cl": {"neighbours_A": {"Rh": [2.36, 2.36, 2.36, 2.37]}, "next_atom_beyond_those_A": 3.04, "Voronoi_volume_A3": 17.0, "from_the_nearest_Rh_site_A": 1.34, "Bader_charge_e": -0.42}, "emptiest_Rh_site_before_it_was_emptied": {"neighbours_A": {"Rh": [2.69, 2.69, 2.69, 2.69, 2.69, 2.69, 2.69, 2.69, 2.69, 2.69, 2.69, 2.69]}, "next_atom_beyond_those_A": 3.8, "Voronoi_volume_A3": 13.7}, "nearest_atom_to_that_site_now_A": 1.35, "Cl_to_that_A": 1.35, "over_the_lowest_form_eV": {"r²SCAN": 0.0}}, {"form": "B", "Cl": {"neighbours_A": {"Rh": [2.41, 2.41, 2.42, 2.42]}, "next_atom_beyond_those_A": 2.76, "Voronoi_volume_A3": 14.3, "from_the_nearest_Rh_site_A": 0.54, "Bader_charge_e": -0.41}, "emptiest_Rh_site_before_it_was_emptied": {"neighbours_A": {"Rh": [2.69, 2.69, 2.69, 2.69, 2.69, 2.69, 2.69, 2.69, 2.69, 2.69, 2.69, 2.69]}, "next_atom_beyond_those_A": 3.8, "Voronoi_volume_A3": 13.7}, "nearest_atom_to_that_site_now_A": 2.59, "Cl_to_that_A": 4.21, "over_the_lowest_form_eV": {"r²SCAN": 1.24}}], "lowest_form_over_the_lowest_state_of_Cl_here_eV": {"r²SCAN": 0.44, "PBEsol": 0.79, "RPBE": 0.46}, "main_hops": [{"hop": 1, "between_forms": ["A", "B"], "atoms_that_move_A": [["Rh", 2.57], ["Cl", 1.02]], "Cl_at_the_top": {"neighbours_A": {"Rh": [2.35, 2.37, 2.38, 2.38, 2.45]}, "next_atom_beyond_those_A": 2.99, "Voronoi_volume_A3": 15.2, "Bader_charge_e": -0.4}, "top_over_its_two_ends_eV": {"r²SCAN": [2.29, 1.04]}, "top_over_the_lowest_form_eV": {"r²SCAN": 2.29}}], "lowest_route_in_any_direction": {"hops_in_a_repeat": 4, "repeat_A": 2.69, "highest_hop": 1, "migration_barrier_eV": {"r²SCAN": 2.29, "PBEsol": 2.39, "RPBE": 2.13}}}, {"defect": "Cl as an interstitial, or on a site beside an interstitial Rh atom", "searched": {"PET-MAD": {"starts": 44, "forms": 3, "paths": 24}, "r²SCAN": {"forms": 2, "paths": 1}}, "forms": [{"form": "A", "Cl": {"neighbours_A": {"Rh": [2.15, 2.15, 2.15, 2.15, 2.15, 2.15]}, "next_atom_beyond_those_A": 3.34, "Voronoi_volume_A3": 9.9, "from_the_nearest_Rh_site_A": 1.9, "Bader_charge_e": -0.42}, "over_the_lowest_form_eV": {"r²SCAN": 0.0}}, {"form": "B", "Cl": {"neighbours_A": {"Rh": [2.06, 2.06, 2.06, 2.06]}, "next_atom_beyond_those_A": 3.18, "Voronoi_volume_A3": 11.9, "from_the_nearest_Rh_site_A": 1.65, "Bader_charge_e": -0.31}, "over_the_lowest_form_eV": {"r²SCAN": 0.41}}], "lowest_form_over_the_lowest_state_of_Cl_here_eV": {"r²SCAN": 2.51, "PBEsol": 2.51, "RPBE": 2.36}, "main_hops": [{"hop": 1, "between_forms": ["B", "A"], "atoms_that_move_A": [["Cl", 1.65]], "Cl_at_the_top": {"neighbours_A": {"Rh": [2.04, 2.04, 2.04, 2.41, 2.61, 2.61, 2.62]}, "next_atom_beyond_those_A": 3.12, "Voronoi_volume_A3": 11.1, "Bader_charge_e": -0.4}, "top_over_its_two_ends_eV": {"r²SCAN": [0.95, 1.36]}, "top_over_the_lowest_form_eV": {"r²SCAN": 1.36}}], "lowest_route_in_any_direction": {"hops_in_a_repeat": 2, "repeat_A": 2.69, "highest_hop": 1, "migration_barrier_eV": {"r²SCAN": 1.36, "PBEsol": 1.51, "RPBE": 1.23}}}], "at_the_interface": [{"defect": "Cl on a site", "searched": {"PET-MAD": {"starts": 34, "forms": 18}, "r²SCAN": {"forms": 1}}, "forms": [{"form": "A", "Cl": {"height_A": -0.77, "neighbours_A": {"Rh": [2.42, 2.42, 2.42]}, "next_atom_beyond_those_A": 2.88, "Voronoi_volume_A3": 15.5, "from_the_nearest_Rh_site_A": 0.29, "Bader_charge_e": -0.42}, "over_the_lowest_form_eV": {"r²SCAN": 0.0}}], "lowest_form_over_the_lowest_state_of_Cl_here_eV": {"r²SCAN": 0.12, "PBEsol": 0.0, "RPBE": 0.2}}, {"defect": "Cl in place of Rh, with one Rh vacancy", "searched": {"PET-MAD": {"starts": 292, "forms": 244, "paths": 456}, "r²SCAN": {"forms": 15, "paths": 8, "further_tops_looked_at": 12}}, "forms": [{"form": "A", "Cl": {"height_A": -0.93, "neighbours_A": {"Rh": [2.35, 2.35, 2.4]}, "next_atom_beyond_those_A": 2.91, "Voronoi_volume_A3": 19.6, "from_the_nearest_Rh_site_A": 1.3, "Bader_charge_e": -0.42}, "emptiest_Rh_site_before_it_was_emptied": {"height_A": -1.03, "neighbours_A": {"Rh": [2.61, 2.64, 2.66, 2.66, 2.69, 2.69, 2.69, 2.71, 2.72], "Si": [2.94], "N": [3.04, 3.05]}, "next_atom_beyond_those_A": 3.53, "Voronoi_volume_A3": 15.2}, "nearest_atom_to_that_site_now_A": 1.46, "Cl_to_that_A": 1.46, "over_the_lowest_form_eV": {"r²SCAN": 0.0}}, {"form": "B", "Cl": {"height_A": -0.8, "neighbours_A": {"Rh": [2.35, 2.36, 2.52, 2.57]}, "next_atom_beyond_those_A": 2.89, "Voronoi_volume_A3": 16.7, "from_the_nearest_Rh_site_A": 0.97, "Bader_charge_e": -0.41}, "emptiest_Rh_site_before_it_was_emptied": {"height_A": -1.17, "neighbours_A": {"Si": [2.26], "Rh": [2.57, 2.58, 2.63, 2.64, 2.65, 2.67, 2.67, 2.68, 2.88]}, "next_atom_beyond_those_A": 3.03, "Voronoi_volume_A3": 13.5}, "nearest_atom_to_that_site_now_A": 1.88, "Cl_to_that_A": 3.81, "host_atoms_well_off_their_sites": 1, "over_the_lowest_form_eV": {"r²SCAN": 2.09}}, {"form": "C", "Cl": {"height_A": -0.91, "neighbours_A": {"Rh": [2.34, 2.41, 2.44]}, "next_atom_beyond_those_A": 2.7, "Voronoi_volume_A3": 17.8, "from_the_nearest_Rh_site_A": 1.28, "Bader_charge_e": -0.4}, "emptiest_Rh_site_before_it_was_emptied": {"height_A": -0.9, "neighbours_A": {"N": [2.08]}, "next_atom_beyond_those_A": 2.64, "Voronoi_volume_A3": 14.3}, "nearest_atom_to_that_site_now_A": 1.4, "Cl_to_that_A": 1.4, "host_atoms_well_off_their_sites": 1, "over_the_lowest_form_eV": {"r²SCAN": 2.17}}], "lowest_form_over_the_lowest_state_of_Cl_here_eV": {"r²SCAN": 0.0, "PBEsol": 0.08, "RPBE": 0.0}, "main_hops": [{"hop": 1, "between_forms": ["C", "B"], "atoms_that_move_A": [["Rh", 1.74], ["Cl", 1.25], ["Rh", 0.94]], "Cl_at_the_top": {"height_A": -0.84, "neighbours_A": {"Rh": [2.37, 2.4, 2.63, 2.9], "N": [2.86]}, "next_atom_beyond_those_A": 3.01, "Voronoi_volume_A3": 17.4, "Bader_charge_e": -0.43}, "top_over_its_two_ends_eV": {"r²SCAN": [1.04, 1.13]}, "top_over_the_lowest_form_eV": {"r²SCAN": 3.22}}], "lowest_route_along_[-101]": {"hops_in_a_repeat": 19, "repeat_A": {"[-101]": 6.72, "[1-21]": 11.63}, "highest_hop": 1, "migration_barrier_eV": {"r²SCAN": 3.22, "PBEsol": 3.09, "RPBE": 2.98}}, "lowest_route_along_[1-21]": {"hops_in_a_repeat": 19, "repeat_A": {"[-101]": 6.72, "[1-21]": 11.63}, "highest_hop": 1, "migration_barrier_eV": {"r²SCAN": 3.22, "PBEsol": 3.09, "RPBE": 2.98}}}, {"defect": "Cl as an interstitial, or on a site beside an interstitial Rh atom", "searched": {"PET-MAD": {"starts": 274, "forms": 115, "paths": 730}, "r²SCAN": {"forms": 13, "paths": 7, "further_tops_looked_at": 18}}, "forms": [{"form": "A", "Cl": {"height_A": 0.94, "neighbours_A": {"Rh": [2.28, 2.49], "N": [2.66, 2.76, 2.76, 2.86, 2.9, 2.94], "Si": [2.68, 2.72, 2.89]}, "next_atom_beyond_those_A": 3.07, "Voronoi_volume_A3": 15.8, "from_the_nearest_Rh_site_A": 2.1, "Bader_charge_e": -0.47}, "over_the_lowest_form_eV": {"r²SCAN": 0.0}}, {"form": "B", "Cl": {"height_A": -1.58, "neighbours_A": {"Rh": [2.15, 2.25, 2.33, 2.38, 2.38]}, "next_atom_beyond_those_A": 2.69, "Voronoi_volume_A3": 12.4, "from_the_nearest_Rh_site_A": 0.83, "Bader_charge_e": -0.42}, "Rh_atom_farthest_off_a_site": {"height_A": 0.26, "neighbours_A": {"N": [2.02, 2.16], "Cl": [2.15]}, "next_atom_beyond_those_A": 2.49, "Voronoi_volume_A3": 12.8, "from_the_nearest_Rh_site_A": 1.36}, "Cl_to_that_A": 2.15, "host_atoms_well_off_their_sites": 1, "over_the_lowest_form_eV": {"r²SCAN": 1.81}}, {"form": "C", "Cl": {"height_A": 0.05, "neighbours_A": {"Rh": [2.09, 2.12, 2.18]}, "next_atom_beyond_those_A": 2.5, "Voronoi_volume_A3": 12.3, "from_the_nearest_Rh_site_A": 1.65, "Bader_charge_e": -0.33}, "over_the_lowest_form_eV": {"r²SCAN": 2.15}}], "lowest_form_over_the_lowest_state_of_Cl_here_eV": {"r²SCAN": 0.88, "PBEsol": 0.43, "RPBE": 0.86}, "main_hops": [{"hop": 1, "between_forms": ["B", "C"], "atoms_that_move_A": [["Cl", 2.44], ["Rh", 1.68]], "Cl_at_the_top": {"height_A": -1.26, "neighbours_A": {"Rh": [2.18, 2.24, 2.28, 2.32]}, "next_atom_beyond_those_A": 2.82, "Voronoi_volume_A3": 14.0, "Bader_charge_e": -0.4}, "top_over_its_two_ends_eV": {"r²SCAN": [1.08, 0.75]}, "top_over_the_lowest_form_eV": {"r²SCAN": 2.9}}], "lowest_route_along_[-101]": {"hops_in_a_repeat": 19, "repeat_A": {"[-101]": 6.72, "[1-21]": 11.64}, "highest_hop": 1, "migration_barrier_eV": {"r²SCAN": 2.9, "PBEsol": 3.27, "RPBE": 2.59}}, "lowest_route_along_[1-21]": {"hops_in_a_repeat": 19, "repeat_A": {"[-101]": 6.72, "[1-21]": 11.64}, "highest_hop": 1, "migration_barrier_eV": {"r²SCAN": 2.9, "PBEsol": 3.27, "RPBE": 2.59}}}], "result": {"in the perfect crystal": {"carried_in_r²SCAN_by": "Cl in place of Rh, with one Rh vacancy", "activation_energy_eV": {"r²SCAN": 2.73, "PBEsol": 3.18, "RPBE": 2.6}}, "along [-101]": {"carried_in_r²SCAN_by": "Cl in place of Rh, with one Rh vacancy", "activation_energy_eV": {"r²SCAN": 3.22, "PBEsol": 3.17, "RPBE": 2.98}}, "along [1-21]": {"carried_in_r²SCAN_by": "Cl in place of Rh, with one Rh vacancy", "activation_energy_eV": {"r²SCAN": 3.22, "PBEsol": 3.17, "RPBE": 2.98}}, "segregation_energy_eV_negative_if_bound": {"r²SCAN": -2.44, "PBEsol": -2.22, "RPBE": -2.29}, "easiest_top_over_the_lowest_state_in_the_perfect_crystal_eV": {"r²SCAN": 0.77, "PBEsol": 0.95, "RPBE": 0.69}, "easiest_direction_less_the_perfect_crystal_eV": {"r²SCAN": 0.49, "PBEsol": 0.0, "RPBE": 0.38}, "agreement": "In r²SCAN and RPBE the activation energy is higher along the interface. In PBEsol the difference is within 0.05 eV of zero. They span 0.49 eV, or 100% of the largest.", "with_the_segregation_energy_counted": {"about": "That difference plus the segregation energy is the change in the activation energy of the flux of Cl, while it's dilute and in equilibrium with the perfect crystal. A strongly bound one soon fills its sites, and then gains less.", "easiest_direction_less_the_perfect_crystal_eV": {"r²SCAN": -1.96, "PBEsol": -2.22, "RPBE": -1.91}, "agreement": "The methods agree on the sign. In r²SCAN, PBEsol and RPBE that flux has a lower activation energy along the interface. They span 0.31 eV, or 14% of the largest."}, "log10_rates": {"about": "The common logarithm of (kT/h) exp(−E/kT), per second, with that activation energy as E. The prefactor is assumed, and entropies and correlation are left out, so it may be off by a few powers of ten.", "at_100_C": {"easiest direction": {"r²SCAN": -30.6, "PBEsol": -29.9, "RPBE": -27.4, "spread": 3.2}, "perfect crystal": {"r²SCAN": -24.0, "PBEsol": -30.1, "RPBE": -22.2, "spread": 7.9}}, "at_400_C": {"easiest direction": {"r²SCAN": -11.0, "PBEsol": -10.6, "RPBE": -9.2, "spread": 1.8}, "perfect crystal": {"r²SCAN": -7.3, "PBEsol": -10.7, "RPBE": -6.3, "spread": 4.4}}}}, "structures": {"of": "Cl in place of Rh, with one Rh vacancy, at the interface, relaxed in r²SCAN", "cell_A": [[13.4368, 0.0, 0.0], [-6.7184, 11.6366, 0.0], [0.0, 0.0, 22.7301]], "interface_at_z_A": 11.37, "symbols": "Si Si Si N N N N Si Si Si N N N N Si Si Si N N N N Si Si Si N N N N Si Si Si N N N N Si Si Si N N N N Rh Rh Rh Rh Rh Rh Rh Rh Rh Rh Rh Rh Rh Rh Rh Rh Rh Rh Rh Rh Rh Rh Rh Rh Rh Si Si Si N N N N Si Si Si N N N N Si Si Si N N N N Si Si Si N N N N Si Si Si N N N N Si Si Si N N N N Si Si Si N N N N Si Si Si N N N N Si Si Si N N N N Si Si Si N N N N Si Si Si N N N N Si Si Si N N N N Si Si Si N N N N Si Si Si N N N N Si Si Si N N N N Si Si Si N N N N Si Si Si N N N N Si Si Si N N N N Rh Rh Rh Rh Rh Rh Rh Rh Rh Rh Rh Rh Rh Rh Rh Rh Rh Rh Rh Rh Rh Rh Rh Rh Rh Rh Rh Rh Rh Rh Rh Rh Rh Rh Rh Rh Rh Rh Rh Rh Rh Rh Rh Rh Rh Rh Rh Rh Rh Rh Rh Rh Rh Rh Rh Rh Rh Rh Rh Rh Rh Rh Rh Rh Rh Rh Rh Rh Rh Rh Rh Rh Rh Rh Rh Rh Rh Rh Rh Rh Rh Rh Rh Rh Rh Rh Rh Rh Rh Rh Rh Rh Rh Rh Rh Rh Rh Rh Cl", "lowest_form_A": [[5.54, 6.32, 21.01], [5.15, 9.35, 21.0], [2.75, 7.55, 20.96], [4.5, 7.74, 21.07], [11.21, 1.06, 20.9], [6.91, 1.42, 20.9], [2.03, 9.16, 20.9], [-1.2, 10.26, 21.0], [5.16, 1.6, 20.96], [-4.02, 11.43, 21.01], [-2.27, 11.63, 21.07], [4.49, 4.95, 20.89], [0.19, 5.29, 20.89], [2.04, 1.4, 20.89], [-1.2, 2.49, 20.96], [-1.53, 5.52, 21.01], [9.48, 3.67, 21.0], [-2.23, 3.91, 21.07], [-2.25, 8.87, 20.9], [6.88, 9.14, 20.9], [8.8, 5.27, 20.9], [7.87, 1.4, 22.33], [1.57, 10.0, 22.33], [10.71, 0.25, 22.33], [8.96, 0.0, 22.29], [2.17, 6.68, 22.28], [6.59, 6.1, 22.42], [4.6, 10.22, 22.42], [1.18, 5.32, 22.3], [1.52, 2.25, 22.3], [4.01, 4.08, 22.3], [2.24, 3.88, 22.2], [-4.73, 10.64, 22.42], [-0.17, 10.3, 22.42], [4.7, 2.54, 22.28], [7.78, 9.15, 22.37], [8.34, 6.04, 22.37], [-2.68, 8.09, 22.37], [-4.48, 7.76, 22.28], [9.01, 2.75, 22.42], [-0.16, 2.42, 22.28], [-1.86, 6.54, 22.42], [-5.71, 11.63, 1.37], [-0.47, 2.35, 1.54], [-1.8, 4.59, 1.66], [-3.11, 6.84, 1.65], [-4.36, 9.4, 1.65], [3.65, 0.03, 1.66], [2.27, 2.32, 1.72], [0.87, 4.64, 1.72], [-0.51, 6.89, 1.37], [-1.77, 9.26, 1.48], [-0.43, 11.61, 1.4], [4.92, 2.31, 1.54], [3.58, 4.69, 1.72], [2.26, 6.99, 1.54], [0.9, 9.22, 1.62], [8.96, 0.0, 1.68], [7.53, 2.38, 1.62], [6.22, 4.76, 1.37], [4.87, 7.02, 1.66], [3.6, 9.34, 1.4], [11.73, 0.05, 1.62], [10.27, 2.33, 1.4], [8.9, 4.66, 1.48], [7.47, 7.04, 1.65], [6.3, 9.36, 1.48], [5.61, 6.35, 12.32], [5.2, 9.52, 12.35], [2.87, 7.57, 12.33], [4.63, 7.83, 12.38], [11.25, 1.22, 12.4], [6.75, 1.5, 12.4], [2.31, 9.25, 12.28], [-1.18, 10.09, 12.32], [5.07, 1.62, 12.35], [-4.02, 11.4, 12.31], [-2.23, 11.54, 12.36], [4.49, 5.01, 12.27], [0.13, 5.3, 12.27], [2.07, 1.39, 12.28], [-1.2, 2.6, 12.37], [-1.59, 5.58, 12.32], [9.3, 3.77, 12.33], [11.08, 3.97, 12.38], [-2.24, 8.74, 12.31], [6.93, 9.34, 12.27], [8.68, 5.36, 12.32], [7.87, 1.45, 13.67], [1.6, 10.07, 13.64], [10.7, 0.28, 13.7], [8.95, 0.06, 13.64], [2.23, 6.75, 13.72], [6.51, 6.36, 13.79], [4.73, 10.32, 13.8], [1.19, 5.32, 13.66], [1.56, 2.32, 13.68], [3.96, 4.12, 13.68], [2.23, 3.93, 13.58], [-4.49, 10.62, 13.78], [-0.16, 10.16, 13.71], [4.6, 2.5, 13.77], [7.92, 9.23, 13.7], [8.23, 6.21, 13.74], [-2.77, 7.95, 13.73], [-4.51, 7.81, 13.69], [8.88, 2.88, 13.74], [-0.18, 2.54, 13.78], [-2.05, 6.38, 13.79], [5.5, 6.37, 15.2], [5.19, 9.41, 15.2], [2.72, 7.61, 15.17], [4.47, 7.8, 15.16], [11.2, 1.08, 15.19], [6.93, 1.46, 15.16], [2.02, 9.22, 15.14], [-1.18, 10.22, 15.16], [5.18, 1.64, 15.18], [-3.98, 11.48, 15.19], [4.49, 0.02, 15.14], [4.47, 4.94, 15.15], [0.22, 5.35, 15.14], [2.01, 1.45, 15.15], [-1.2, 2.48, 15.19], [-1.53, 5.51, 15.19], [9.44, 3.72, 15.18], [11.19, 3.9, 15.16], [-2.23, 8.81, 15.17], [6.94, 9.22, 15.17], [8.73, 5.33, 15.18], [7.92, 1.44, 16.59], [1.53, 10.05, 16.59], [10.7, 0.22, 16.61], [8.96, 0.02, 16.59], [2.22, 6.76, 16.6], [6.49, 6.34, 16.64], [4.71, 10.25, 16.64], [1.2, 5.32, 16.58], [1.53, 2.29, 16.6], [3.98, 4.09, 16.59], [2.24, 3.9, 16.58], [-4.49, 10.63, 16.63], [-0.22, 10.22, 16.61], [4.71, 2.48, 16.62], [7.92, 9.2, 16.6], [8.25, 6.17, 16.62], [-2.73, 7.97, 16.61], [-4.48, 7.78, 16.61], [8.94, 2.87, 16.62], [-0.22, 2.47, 16.63], [-2.0, 6.36, 16.64], [5.52, 6.35, 18.09], [5.18, 9.38, 18.08], [2.73, 7.58, 18.05], [4.48, 7.77, 18.09], [11.21, 1.04, 18.06], [6.94, 1.46, 18.04], [2.0, 9.19, 18.03], [-1.2, 10.23, 18.07], [5.19, 1.62, 18.06], [-3.99, 11.46, 18.08], [4.48, 0.01, 18.08], [4.5, 4.92, 18.04], [0.22, 5.34, 18.03], [2.0, 1.42, 18.04], [-1.2, 2.48, 18.07], [-1.53, 5.51, 18.08], [9.45, 3.7, 18.07], [-2.24, 3.9, 18.09], [-2.22, 8.8, 18.05], [6.94, 9.21, 18.05], [8.72, 5.3, 18.05], [7.92, 1.43, 19.48], [1.52, 10.04, 19.48], [10.7, 0.19, 19.48], [8.96, 0.01, 19.51], [2.23, 6.74, 19.49], [6.51, 6.32, 19.54], [4.7, 10.22, 19.53], [1.2, 5.31, 19.47], [1.52, 2.28, 19.48], [3.99, 4.07, 19.48], [2.24, 3.89, 19.49], [-4.5, 10.61, 19.53], [-0.22, 10.23, 19.52], [4.71, 2.46, 19.5], [7.91, 9.18, 19.49], [8.26, 6.15, 19.5], [-2.73, 7.97, 19.49], [-4.48, 7.77, 19.52], [8.96, 2.85, 19.52], [-0.22, 2.46, 19.5], [-2.01, 6.36, 19.53], [-4.48, 10.87, 3.79], [0.88, 1.52, 3.77], [-0.48, 3.82, 3.83], [-1.78, 6.18, 3.79], [-3.11, 8.51, 3.75], [-1.77, 10.85, 3.8], [3.63, 1.54, 3.82], [2.24, 3.86, 3.87], [0.89, 6.22, 3.77], [-0.46, 8.51, 3.79], [0.89, 10.84, 3.8], [6.29, 1.52, 3.68], [4.95, 3.86, 3.77], [3.56, 6.24, 3.83], [2.25, 8.55, 3.69], [3.59, 10.85, 3.81], [8.96, 1.55, 3.8], [7.61, 3.88, 3.8], [6.25, 6.19, 3.79], [4.91, 8.55, 3.8], [6.28, 10.85, 3.81], [11.62, 1.54, 3.69], [10.29, 3.85, 3.8], [8.93, 6.17, 3.75], [7.61, 8.56, 3.75], [-3.13, 10.06, 5.96], [2.21, 0.77, 5.95], [0.87, 3.09, 6.02], [-0.44, 5.42, 5.95], [-1.79, 7.74, 5.96], [-0.46, 10.07, 5.99], [4.94, 0.77, 5.97], [3.58, 3.06, 6.02], [2.25, 5.42, 6.0], [0.9, 7.75, 5.96], [2.22, 10.06, 5.98], [7.61, 0.77, 5.95], [6.26, 3.07, 5.96], [4.92, 5.39, 5.95], [3.56, 7.75, 5.99], [4.92, 10.06, 6.02], [10.31, 0.75, 5.98], [8.96, 3.08, 6.0], [7.6, 5.41, 5.96], [6.27, 7.75, 5.96], [-5.82, 10.08, 5.97], [12.96, 0.76, 5.99], [11.64, 3.05, 5.98], [10.29, 5.41, 5.97], [-4.48, 7.74, 5.89], [-1.81, 9.32, 8.18], [3.55, 0.01, 8.09], [2.22, 2.3, 8.16], [0.89, 4.64, 8.15], [-0.43, 6.98, 8.12], [0.85, 9.3, 8.18], [6.27, 0.02, 8.15], [4.92, 2.32, 8.28], [3.58, 4.62, 8.16], [2.23, 6.93, 8.25], [3.54, 9.25, 8.18], [8.93, -0.01, 8.14], [7.62, 2.34, 8.16], [6.27, 4.59, 8.12], [4.93, 6.9, 8.09], [6.26, 9.25, 8.17], [4.92, 11.55, 8.26], [10.34, 2.27, 8.19], [8.99, 4.62, 8.19], [7.65, 6.98, 8.13], [-4.47, 9.24, 8.13], [0.86, -0.02, 8.14], [-0.45, 2.29, 8.29], [-1.76, 4.64, 8.1], [-3.18, 6.98, 8.13], [-0.5, 8.58, 10.39], [-1.82, 10.97, 10.28], [3.53, 1.66, 10.48], [2.23, 3.84, 10.29], [0.81, 6.17, 10.48], [2.09, 8.48, 10.32], [6.48, 1.53, 10.36], [5.0, 3.87, 10.53], [3.48, 6.03, 10.52], [4.88, 8.29, 10.27], [3.67, 10.53, 10.78], [7.72, 3.85, 10.4], [6.37, 6.12, 10.2], [7.6, 8.47, 10.48], [6.33, 10.74, 10.42], [11.6, 1.34, 10.39], [10.45, 3.84, 10.3], [8.99, 6.18, 10.46], [-3.14, 8.56, 10.46], [-4.5, 10.79, 10.19], [0.92, 1.45, 10.51], [-0.32, 3.78, 10.49], [-1.82, 6.27, 10.18], [1.84, 11.98, 10.44]], "top_of_the_easiest_route_A": [[5.54, 6.32, 21.01], [5.15, 9.35, 21.0], [2.75, 7.55, 20.96], [4.5, 7.74, 21.07], [11.21, 1.06, 20.9], [6.91, 1.42, 20.9], [2.03, 9.16, 20.9], [-1.2, 10.26, 21.0], [5.16, 1.6, 20.96], [-4.02, 11.43, 21.01], [-2.27, 11.63, 21.07], [4.49, 4.95, 20.89], [0.19, 5.29, 20.89], [2.04, 1.4, 20.89], [-1.2, 2.49, 20.96], [-1.53, 5.52, 21.01], [9.48, 3.67, 21.0], [-2.23, 3.91, 21.07], [-2.25, 8.87, 20.9], [6.88, 9.14, 20.9], [8.8, 5.27, 20.9], [7.87, 1.4, 22.33], [1.57, 10.0, 22.33], [10.71, 0.25, 22.33], [8.96, 0.0, 22.29], [2.17, 6.68, 22.28], [6.59, 6.1, 22.42], [4.6, 10.22, 22.42], [1.18, 5.32, 22.3], [1.52, 2.25, 22.3], [4.01, 4.08, 22.3], [2.24, 3.88, 22.2], [-4.73, 10.64, 22.42], [-0.17, 10.3, 22.42], [4.7, 2.54, 22.28], [7.78, 9.15, 22.37], [8.34, 6.04, 22.37], [-2.68, 8.09, 22.37], [-4.48, 7.76, 22.28], [9.01, 2.75, 22.42], [-0.16, 2.42, 22.28], [-1.86, 6.54, 22.42], [-5.71, 11.63, 1.37], [-0.47, 2.35, 1.54], [-1.8, 4.59, 1.66], [-3.11, 6.84, 1.65], [-4.36, 9.4, 1.65], [3.65, 0.03, 1.66], [2.27, 2.32, 1.72], [0.87, 4.64, 1.72], [-0.51, 6.89, 1.37], [-1.77, 9.26, 1.48], [-0.43, 11.61, 1.4], [4.92, 2.31, 1.54], [3.58, 4.69, 1.72], [2.26, 6.99, 1.54], [0.9, 9.22, 1.62], [8.96, 0.0, 1.68], [7.53, 2.38, 1.62], [6.22, 4.76, 1.37], [4.87, 7.02, 1.66], [3.6, 9.34, 1.4], [11.73, 0.05, 1.62], [10.27, 2.33, 1.4], [8.9, 4.66, 1.48], [7.47, 7.04, 1.65], [6.3, 9.36, 1.48], [5.51, 6.36, 12.31], [5.08, 9.57, 12.35], [2.76, 7.52, 12.35], [4.54, 7.86, 12.38], [11.08, 1.29, 12.38], [6.71, 1.48, 12.41], [2.08, 9.08, 12.37], [-1.26, 10.1, 12.39], [5.03, 1.64, 12.36], [-4.06, 11.39, 12.33], [-2.28, 11.58, 12.37], [4.42, 4.99, 12.26], [-0.06, 5.4, 12.14], [1.97, 1.34, 12.31], [-1.28, 2.65, 12.37], [-1.83, 5.76, 12.18], [9.29, 3.65, 12.35], [11.03, 4.03, 12.35], [-2.39, 8.86, 12.48], [6.77, 9.61, 12.36], [8.56, 5.22, 12.27], [7.8, 1.42, 13.7], [1.51, 10.03, 13.67], [10.59, 0.29, 13.7], [8.86, 0.03, 13.62], [2.16, 6.67, 13.73], [6.42, 6.33, 13.77], [4.54, 10.32, 13.8], [1.04, 5.32, 13.58], [1.46, 2.29, 13.66], [3.84, 4.12, 13.67], [2.1, 3.92, 13.51], [-4.52, 10.59, 13.79], [-0.24, 10.18, 13.77], [4.53, 2.51, 13.78], [7.8, 9.26, 13.68], [8.14, 6.17, 13.69], [-2.92, 7.98, 13.81], [-4.65, 7.79, 13.66], [8.84, 2.82, 13.78], [-0.27, 2.52, 13.77], [-2.18, 6.4, 13.78], [5.43, 6.36, 15.19], [5.1, 9.41, 15.19], [2.64, 7.58, 15.16], [4.39, 7.78, 15.14], [11.12, 1.08, 15.18], [6.86, 1.46, 15.18], [1.94, 9.18, 15.16], [-1.26, 10.22, 15.2], [5.11, 1.64, 15.18], [-4.04, 11.47, 15.19], [4.42, 0.02, 15.16], [4.39, 4.93, 15.14], [0.13, 5.35, 15.1], [1.94, 1.44, 15.14], [-1.28, 2.48, 15.2], [-1.62, 5.51, 15.16], [9.37, 3.71, 15.19], [11.12, 3.9, 15.15], [-2.33, 8.82, 15.23], [6.85, 9.23, 15.16], [8.65, 5.31, 15.15], [7.86, 1.43, 16.6], [1.48, 10.04, 16.59], [10.64, 0.21, 16.61], [8.9, 0.02, 16.59], [2.16, 6.74, 16.6], [6.43, 6.33, 16.62], [4.65, 10.24, 16.65], [1.13, 5.32, 16.55], [1.47, 2.28, 16.59], [3.92, 4.09, 16.59], [2.17, 3.9, 16.56], [-4.55, 10.63, 16.63], [-0.27, 10.21, 16.63], [4.65, 2.49, 16.63], [7.85, 9.2, 16.59], [8.19, 6.16, 16.6], [-2.79, 7.96, 16.65], [-4.54, 7.77, 16.61], [8.89, 2.87, 16.63], [-0.28, 2.46, 16.62], [-2.07, 6.36, 16.64], [5.48, 6.35, 18.08], [5.15, 9.38, 18.08], [2.69, 7.57, 18.05], [4.44, 7.76, 18.08], [11.17, 1.04, 18.05], [6.9, 1.45, 18.05], [1.96, 9.18, 18.04], [-1.24, 10.23, 18.08], [5.15, 1.62, 18.06], [-4.03, 11.45, 18.08], [4.44, 0.01, 18.09], [4.45, 4.92, 18.04], [0.18, 5.33, 18.03], [1.96, 1.42, 18.03], [-1.24, 2.47, 18.07], [-1.57, 5.5, 18.08], [9.41, 3.7, 18.07], [-2.28, 3.89, 18.09], [-2.26, 8.8, 18.08], [6.9, 9.21, 18.05], [8.68, 5.3, 18.04], [7.91, 1.43, 19.48], [1.51, 10.03, 19.48], [10.69, 0.19, 19.49], [8.94, 0.0, 19.51], [2.21, 6.74, 19.49], [6.49, 6.32, 19.52], [4.68, 10.22, 19.54], [1.18, 5.31, 19.46], [1.51, 2.27, 19.48], [3.97, 4.07, 19.48], [2.22, 3.88, 19.48], [-4.52, 10.61, 19.53], [-0.24, 10.23, 19.52], [4.69, 2.47, 19.5], [7.89, 9.18, 19.48], [8.24, 6.15, 19.49], [-2.75, 7.96, 19.51], [-4.5, 7.76, 19.52], [8.94, 2.85, 19.53], [-0.24, 2.46, 19.49], [-2.02, 6.36, 19.54], [-4.44, 10.87, 3.79], [0.92, 1.52, 3.77], [-0.44, 3.83, 3.83], [-1.76, 6.18, 3.8], [-3.07, 8.51, 3.74], [-1.75, 10.86, 3.8], [3.66, 1.55, 3.82], [2.27, 3.87, 3.88], [0.91, 6.21, 3.76], [-0.43, 8.5, 3.8], [0.91, 10.85, 3.79], [6.31, 1.53, 3.7], [4.98, 3.87, 3.76], [3.59, 6.23, 3.83], [2.27, 8.54, 3.69], [3.64, 10.84, 3.78], [8.99, 1.56, 3.8], [7.65, 3.88, 3.83], [6.29, 6.18, 3.79], [4.95, 8.53, 3.8], [6.32, 10.86, 3.8], [11.66, 1.55, 3.7], [10.33, 3.85, 3.82], [8.95, 6.16, 3.75], [7.65, 8.55, 3.75], [-3.07, 10.06, 5.95], [2.28, 0.77, 5.96], [0.92, 3.09, 6.02], [-0.39, 5.42, 5.97], [-1.73, 7.73, 5.98], [-0.4, 10.08, 5.96], [5.01, 0.77, 5.98], [3.64, 3.07, 6.02], [2.3, 5.43, 6.01], [0.95, 7.75, 5.97], [2.29, 10.08, 5.93], [7.67, 0.78, 5.95], [6.33, 3.08, 6.01], [4.97, 5.4, 5.96], [3.62, 7.76, 5.98], [4.98, 10.07, 5.97], [10.36, 0.75, 5.94], [9.02, 3.1, 6.01], [7.66, 5.42, 6.0], [6.32, 7.75, 5.95], [-5.76, 10.07, 5.96], [13.03, 0.76, 6.0], [11.7, 3.06, 6.01], [10.36, 5.41, 5.99], [-4.41, 7.73, 5.87], [-1.74, 9.31, 8.19], [3.64, -0.0, 8.11], [2.29, 2.29, 8.16], [0.96, 4.65, 8.18], [-0.4, 6.96, 8.16], [0.96, 9.32, 8.09], [6.36, 0.03, 8.16], [5.02, 2.33, 8.24], [3.65, 4.62, 8.16], [2.29, 6.95, 8.25], [3.64, 9.29, 8.13], [9.05, -0.0, 8.12], [7.75, 2.36, 8.25], [6.34, 4.61, 8.16], [4.98, 6.93, 8.1], [6.33, 9.27, 8.17], [5.02, 11.57, 8.2], [10.42, 2.27, 8.16], [9.08, 4.65, 8.21], [7.73, 6.98, 8.08], [-4.39, 9.26, 8.04], [0.94, -0.04, 8.17], [-0.36, 2.3, 8.28], [-1.68, 4.67, 8.15], [-3.05, 6.98, 8.21], [-0.24, 8.59, 10.24], [-1.7, 10.95, 10.32], [3.69, 1.63, 10.39], [2.32, 3.81, 10.31], [0.88, 6.18, 10.42], [2.24, 8.6, 10.32], [1.02, 10.88, 10.27], [6.52, 1.57, 10.38], [5.05, 3.91, 10.54], [3.52, 6.05, 10.51], [4.86, 8.37, 10.27], [3.74, 10.75, 10.39], [9.17, 1.5, 10.4], [7.78, 3.92, 10.53], [6.37, 6.21, 10.23], [6.49, 10.59, 10.51], [11.83, 1.31, 10.43], [10.6, 3.73, 10.28], [9.52, 5.96, 10.54], [-4.38, 10.71, 10.18], [1.07, 1.42, 10.46], [-0.22, 3.79, 10.54], [-2.45, 7.94, 10.72], [8.1, 7.85, 10.53]]}, "run_times": ["search for forms and paths on the learned potential PET-MAD, 28 runs (107 to 294 atoms): 3 to 3,975 s each on 8 vCPUs (AMD EPYC, Intel Xeon).", "search for forms and paths on the learned potential PET-MAD, 2 runs (292 to 294 atoms): 19,268 to 30,161 s each on 16 vCPUs (AMD EPYC).", "r²SCAN relaxations of forms, paths and saddles in the DFT code, 57 runs (292 to 294 atoms): 325 to 4,114 s each on 16 vCPUs (AMD EPYC, AMD EPYC 9755, Intel Xeon, Intel Xeon 6975P-C).", "r²SCAN single point, with a search for lower electronic states, in the DFT code, 11 runs (108 to 294 atoms): 38 to 122 s each on one H100.", "PBEsol stresses of the perfect crystal, for its lattice, in the DFT code (1 atoms): 6 s on 16 vCPUs (AMD EPYC).", "PBEsol single point, with a search for lower electronic states, in the DFT code, 10 runs (107 to 294 atoms): 23 to 65 s each on one H100.", "RPBE stresses of the perfect crystal, for its lattice, in the DFT code (1 atoms): 5 s on 16 vCPUs (AMD EPYC).", "RPBE single point, with a search for lower electronic states, in the DFT code, 10 runs (107 to 294 atoms): 22 to 64 s each on one H100.", "r²SCAN single point, with a search for lower electronic states, in the DFT code (293 atoms): 112 s on one H200.", "PBEsol single point, with a search for lower electronic states, in the DFT code, 2 runs (108 to 293 atoms): 21 to 47 s each on one H200.", "RPBE single point, with a search for lower electronic states, in the DFT code, 2 runs (108 to 293 atoms): 22 to 56 s each on one H200.", "r²SCAN relaxations of forms, paths and saddles in the DFT code, 7 runs (107 to 109 atoms): 291 to 2,468 s each on 8 vCPUs (AMD EPYC, Intel Xeon).", "r²SCAN single point, with a search for lower electronic states, in the DFT code, 6 runs (107 to 109 atoms): 354 to 1,252 s each on 16 vCPUs (AMD EPYC, Intel Xeon)."]}